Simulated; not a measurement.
{"title": "Electromigration barriers: the Zr interstitial in ZrAl", "crystal": {"formula": "ZrAl", "structure": "CrB type", "space group": "Cmcm (63)", "r²SCAN conventional cell's edges in Å, and its angles": [3.369, 10.904, 4.275, 90.0, 90.0, 90.0]}, "method": "Plane-wave PAW DFT in our DFT code, in a periodic cell of 96 sites, at the perfect crystal's lattice at 0 K, with no spin–orbit coupling or zero-point energy. The learned potential PET-MAD proposed the starting structures, and gives none of the values. Structures and vibrations are r²SCAN's, without spin, with 0.25 eV of Gaussian smearing and k-points about 0.24 Å⁻¹ apart. Energies are single points on an interpolated mesh that is three times as fine, extrapolated from 0.15 eV of smearing to none, each with a search for lower electronic and magnetic states at 0.37 Å⁻¹. PBEsol and RPBE take those structures, scaled to their own volumes of the crystal. The smooth cutoff's middle is 360 eV in r²SCAN and 360 eV in the others. Each energy is corrected to zero pressure, by r²SCAN's stress and bulk modulus. The vibrations of form 2 and form 3 were run separately, in 11 minutes on an H100, and aren't among its listed runs.", "lab_check": "This method missed its lab check. The main method differed from the measured values of 12 energies of vacancies' formation and migration by 12% on average; 5 elements' activation energies of self-diffusion by 3% on average; 5 elements' diffusion coefficients at high temperatures by a factor of 6.9 on average (all too low); 7 tracers' activation energies in compounds by 27% on average (5 too high); and 4 tracers' diffusion coefficients in compounds by a factor of 110 on average (all too low). Those are in Al, Co, Cu, Mo, MoSi2, Ni2Si, Ni3Al, NiAl, TiAl and W, and we found no firm value for Ru, Rh or Ir. Only the compounds' tracers were outside our limits. Compounds were taken as exactly stoichiometric, though a slight excess of one element can move their energies by more than these misses.", "our_tests": "In r²SCAN, in five or six crystals of high symmetry, cells of over twice the size moved 24 single defects' formation energies by 2% on average (0.13 eV at most), and 10 vacancies' barriers by 2% (0.08 eV). One of those cells' 9 searches for an interstitial missed its lowest form, by 0.2 eV. Denser k-points moved such energies by under 1% on average, and prefactors by up to threefold. A second search, on another potential, repeated 20 of 20 defects' barriers, and VASP's single points differed on 13 by under 1% on average (0.04 eV at most). A search can still miss a lower form or route. ", "about": "As this defect travels it carries 1 Zr atom with it. A migration barrier is the highest saddle of the lowest route found on which the defect advances without end, over the lowest form that has the same atoms, which needn't lie on that route. How much it carries depends on its number too, so the activation energy adds its formation energy, with atoms taken from or given to the bulk. That is an effective energy at 300 °C, with the chemical potentials that the bulk's single defects set at the exact composition. Rates are from classical harmonic transition-state theory, with the forms in equilibrium with each other, and are poor for barriers under about 0.15 eV. All methods use r²SCAN's vibrations of all the free atoms, in which any mode under 1.0 THz counts as that, but for a saddle's unstable one. Diffusion is that of a walk on the listed hops. A hop with no prefactor of its own takes that of r²SCAN's limiting one, and a form with no vibrations of its own takes the entropy of r²SCAN's lowest. The walk's count of parallel paths can be threefold off. The temperatures stand for a working chip, an accelerated test and the hottest step in making its wiring, at zero pressure. The current's force isn't calculated here. Lengths are in Å, volumes in Å³, charges in e and moments in μB. Bader charges are rough, and are left out where the program found their basins unstable. In r²SCAN the Zr interstitial rests at 0 K as Zr on Al's site and Al interstitial, which is 0.30 eV lower, and its barrier counts from there.", "search": {"about": "The potential tried the extra atom's hops, alone and in exchange with a neighbour. The defect could have at most two further misplaced atoms or empty sites, within about 5 Å. It sought no saddle over 7 eV. r²SCAN screened the likely hops by single points, and refined the lowest routes by climbing-image elastic bands.", "on the potential": {"forms": 7, "elastic bands": 199}, "in r²SCAN": {"single points": 19, "relaxations": 5, "elastic bands": 6}}, "effective formation energy of its lowest form, eV": {"r²SCAN": 3.6, "PBEsol": 3.33, "RPBE": 3.31, "spread": "0.29 eV, or 8% of their mean size"}, "binding energy of form 1 against its parts far apart (Zr on Al's site and Al interstitial), in eV, positive if bound": {"r²SCAN": 0.45, "PBEsol": 0.34, "RPBE": 0.41}, "supercell": [[-10.1082, 0.0, 8.5506], [-10.1082, 0.0, -8.5506], [0.0, -10.9038, 8.5506]], "perfect crystal, in r²SCAN": {"Al": {}, "Zr": {}}, "forms, with energies over each method's lowest": [{"form": 1, "energy, eV": {"r²SCAN": 0.0, "PBEsol": 0.0, "RPBE": 0.0}, "in r²SCAN": {"parts": [{"part": "Zr on Al's site", "neighbours": {"Al": "1 at 2.81, 1 at 2.83, 1 at 3.06, 2 at 3.33", "Zr": "2 at 2.95, 2 at 2.99, 1 at 3.01, 2 at 3.19"}}, {"part": "Al interstitial", "neighbours": {"Al": "2 at 2.44", "Zr": "1 at 2.58, 2 at 2.59, 1 at 2.61, 1 at 3.06"}}], "the parts' distances from each other, from an antisite's lattice site": [3.26], "structure": {"elements, in order": "Al48Zr49", "positions": [[-16.8469, -6.2317, 5.3174], [-15.1157, -10.0887, 11.7136], [-15.1918, -0.7792, 1.0603], [-13.5304, -4.7206, 7.4693], [-13.5031, -6.2343, 5.3392], [-11.733, -10.1389, 7.4779], [-11.7497, -0.7809, -3.1978], [-11.7567, -10.1526, 11.7491], [-11.7076, -0.7672, 1.0505], [-1.7444, -10.1388, 7.4779], [-11.8356, -0.7808, 5.3525], [-10.2611, -4.7194, 3.2602], [-10.2095, -6.273, 1.0864], [-10.0869, -4.6725, 7.4805], [-10.1182, -6.2145, 5.36], [-10.1552, -4.6917, 11.7378], [-10.1349, -6.2115, 9.607], [-8.519, -10.1001, 7.4341], [-8.6723, -0.7019, -3.3289], [-8.4698, -10.1119, 11.8015], [-8.71, -0.6715, 1.1015], [-18.5311, -10.1102, 7.5011], [-8.5513, -0.7489, 5.409], [-6.7387, -4.6314, 3.24], [-6.7388, -6.2184, 1.1323], [-6.7387, -4.6766, 7.4763], [-6.7387, -6.2488, 5.3449], [-16.8469, -4.6849, 3.1689], [-6.7386, -6.255, 9.6011], [-4.9578, -10.0998, 7.4339], [-4.8046, -0.7017, -3.3293], [-5.0078, -10.1121, 11.8015], [-4.7679, -0.6719, 1.1012], [-15.1629, -10.1102, 7.501], [-15.0346, -0.7489, -3.1416], [-3.2168, -4.719, 3.26], [-13.3765, -6.2727, 9.6369], [-13.4987, -4.6725, -1.0702], [-3.3594, -6.2143, 5.3598], [-13.4305, -4.6919, 3.1873], [-13.4507, -6.2117, 1.0564], [-11.8287, -10.1527, 3.1988], [-1.7697, -0.7671, 1.0506], [-10.0553, -4.7208, -1.0814], [-10.0827, -6.2343, -3.2116], [-8.4697, -10.0888, 3.1632], [-18.502, -0.7792, 1.0605], [-6.7394, -2.1, 0.9246], [-6.7379, -1.4774, -1.5761], [-16.847, -9.2103, 5.3395], [-5.0219, -7.1533, 3.2083], [-15.1552, -3.7174, 1.0669], [-3.43, -1.844, -1.104], [-13.4456, -9.1512, 5.3792], [-11.7872, -7.19, 7.4553], [-11.7579, -3.7071, -3.1552], [-11.7581, -7.2351, 11.7895], [-11.7941, -3.7132, 1.025], [-11.7986, -7.1899, -1.0955], [-11.8278, -3.7072, 5.3956], [-10.1396, -1.7924, 3.2796], [-10.1492, -9.1841, 1.0486], [-10.1513, -1.7298, 7.5281], [-10.16, -9.1039, 5.3018], [-10.1699, -1.7546, -5.4418], [-10.1102, -9.0975, 9.626], [-8.4305, -7.1913, 7.4817], [-8.4606, -3.6814, -3.3142], [-8.4303, -7.1918, 11.7225], [-8.627, -3.8523, 1.2029], [-8.3988, -7.1682, -1.0214], [-8.4458, -3.7142, 5.3417], [-6.7388, -1.6409, 3.4985], [-16.8469, -9.1597, 9.6423], [-16.847, -1.7211, -1.1159], [-6.7385, -9.2331, 5.328], [-16.8467, -1.6757, 3.2522], [-6.7386, -9.2501, 9.6028], [-5.0469, -7.1912, 7.4816], [-15.1252, -3.6814, 5.2364], [-15.1554, -7.192, 3.172], [-4.8511, -3.8518, 1.2025], [-15.1871, -7.1681, 7.5293], [-5.0318, -3.7141, 5.3416], [-3.3378, -1.7921, 3.2798], [-13.4364, -9.1839, 9.599], [-13.4343, -1.7298, -1.0226], [-3.317, -9.1037, 5.3014], [-13.4155, -1.7547, 3.1085], [-3.3671, -9.0977, 9.6264], [-11.8277, -7.2353, 3.2391], [-11.7916, -3.7131, 9.5756], [-10.0468, -1.8442, -1.1039], [-10.14, -9.151, 13.9298], [-8.4557, -7.1533, 3.2084], [-8.4303, -3.7173, 9.6175], [-6.7391, -4.4406, -1.0404]]}}}, {"form": 2, "energy, eV": {"r²SCAN": 0.22, "PBEsol": 0.13, "RPBE": 0.19}, "in r²SCAN": {"parts": ["Zr on Al's site", {"part": "Al interstitial", "neighbours": {"Al": "1 at 2.39, 1 at 2.41", "Zr": "1 at 2.55, 1 at 2.71, 1 at 2.83, 1 at 2.85"}}], "the parts' distances from each other, from an antisite's lattice site": [3.26], "other atoms far off any site, with that distance": [["Zr", 0.8]], "its vibrations' entropy over form 1's, with thermal expansion, in k": 0.8, "its share of these defects at 300 °C": 0.05}}, {"form": 3, "energy, eV": {"r²SCAN": 0.3, "PBEsol": 0.11, "RPBE": 0.3}, "in r²SCAN": {"parts": [{"part": "Zr interstitial", "neighbours": {"Al": "2 at 2.56, 4 at 3.02", "Zr": "2 at 2.72, 1 at 2.76"}}], "other atoms far off any site, with that distance": [["Al", 0.88], ["Al", 0.88]], "its vibrations' entropy over form 1's, with thermal expansion, in k": 1.4}}], "hops, with energies likewise": [{"hop": 1, "from form": 3, "to form": 3, "moves": ["Zr goes 2.15 Å, from Zr's site to off the sites", "Zr goes 2.15 Å, from off the sites to Zr's site"], "saddle, eV": {"r²SCAN": 0.93, "PBEsol": 0.78, "RPBE": 0.92}, "r²SCAN Vineyard prefactor from form 1, THz": 6.2}, {"hop": 2, "from form": 3, "to form": 3, "moves": ["Zr goes 2.8 Å, from Zr's site to Zr's site", "Zr goes 2.33 Å, from Zr's site to off the sites", "Zr goes 2.33 Å, from off the sites to Zr's site"], "saddle, eV": {"r²SCAN": 1.24, "PBEsol": 1.05, "RPBE": 1.19}, "r²SCAN Vineyard prefactor from form 1, THz": 15.0}, {"hop": 3, "from form": 3, "to form": 3, "moves": ["Zr goes 2.59 Å"], "saddle, eV": {"r²SCAN": 1.31, "PBEsol": 1.09, "RPBE": 1.26}, "r²SCAN Vineyard prefactor from form 1, THz": 20.0}], "directions": {"along a": {"the hops in one period of r²SCAN's route, each in some orientation and sense": [2, 2], "limiting hop": {"r²SCAN": 2, "PBEsol": 2, "RPBE": 2}, "migration barrier, eV": {"r²SCAN": 1.24, "PBEsol": 1.05, "RPBE": 1.19, "spread": "0.19 eV, or 16% of their mean size"}, "form 1 isn't on this route, whose barrier from its own lowest form is, in eV": {"r²SCAN": 0.94, "PBEsol": 0.95, "RPBE": 0.89}, "activation energy, with its formation, eV": {"r²SCAN": 4.84, "PBEsol": 4.38, "RPBE": 4.5, "spread": "0.46 eV, or 10% of their mean size"}, "r²SCAN migration volume": -0.9, "rates": {"r²SCAN unstable mode, i THz": 1.8, "r²SCAN Vineyard prefactor from form 1, in the fixed cell, THz": 15.0, "modes too soft to be harmonic, which count as 1.0 THz, with a slightly unstable one negative": [0.1], "prefactor with thermal expansion, as used, THz": 13.0, "log10 of the passages over one such saddle each way, per second, over the number of defects in the lowest form": {"100 °C": {"r²SCAN": -3.6, "PBEsol": -1.1, "RPBE": -3.0, "spread": 2.5}, "300 °C": {"r²SCAN": 2.2, "PBEsol": 3.8, "RPBE": 2.6, "spread": 1.6}, "400 °C": {"r²SCAN": 3.8, "PBEsol": 5.2, "RPBE": 4.2, "spread": 1.4}}}, "log10 of the defect's own diffusion coefficient at 300 °C, in cm²/s": {"r²SCAN": -13.4, "PBEsol": -11.9, "RPBE": -13.0}, "limiting saddle, in r²SCAN": {"moving atoms": [{"element": "Zr", "off the straight line": 0.02, "neighbours": {"Zr": "2 at 2.46, 2 at 3.02", "Al": "1 at 2.65, 1 at 2.66"}}, {"element": "Zr", "off the straight line": 0.3, "neighbours": {"Zr": "1 at 2.46, 1 at 3.22", "Al": "1 at 2.64, 1 at 2.72, 1 at 2.78, 1 at 2.90, 1 at 2.99"}}, {"element": "Zr", "off the straight line": 0.33, "neighbours": {"Zr": "1 at 2.45, 1 at 3.19", "Al": "1 at 2.64, 1 at 2.72, 1 at 2.78, 1 at 2.89, 1 at 2.98"}}], "structure": {"elements, in order": "Al48Zr49", "positions": [[-16.8981, -6.219, 5.3225], [-15.1507, -10.1482, 11.7485], [-15.1377, -0.7924, 1.0547], [-13.1848, -4.7444, 7.3741], [-13.4296, -6.293, 5.3211], [-11.7407, -10.1373, 7.505], [-11.3743, -0.739, -3.092], [-11.7764, -10.1674, 11.7576], [-11.8221, -0.8065, 1.0622], [-1.7989, -10.1574, 7.5319], [-11.8026, -0.7855, 5.3718], [-10.0977, -4.6871, 3.1839], [-10.0612, -6.2252, 1.0655], [-10.0391, -4.6647, 7.441], [-10.0866, -6.1844, 5.3146], [-10.1366, -4.7374, 11.73], [-10.0577, -6.2592, 9.5844], [-8.3568, -10.1317, 7.493], [-8.4076, -0.7699, -3.1894], [-8.476, -10.0959, 11.7931], [-8.3924, -0.7126, 1.0975], [-18.5541, -10.1712, 7.5114], [-8.4931, -0.7867, 5.385], [-6.5799, -4.6239, 3.113], [-6.9986, -6.3278, 1.0377], [-6.7301, -4.6656, 7.4538], [-6.6237, -6.1981, 5.2928], [-16.8177, -4.6452, 3.2138], [-6.7543, -6.185, 9.6193], [-5.0507, -10.0708, 7.4585], [-5.0858, -0.7952, -3.1975], [-5.2301, -10.0105, 11.8316], [-5.2414, -0.5092, 1.0627], [-15.2107, -10.0621, 7.5054], [-15.45, -0.7041, -3.0995], [-3.2072, -4.9229, 3.2057], [-13.2883, -6.3514, 9.548], [-13.4487, -4.6571, -1.0776], [-3.3788, -6.2787, 5.362], [-13.5021, -4.6603, 3.2199], [-13.4891, -6.2096, 1.077], [-11.5439, -10.0339, 3.2401], [-1.8393, -0.8299, 1.1622], [-10.12, -4.6823, -1.0836], [-10.171, -6.2231, -3.2172], [-8.4725, -10.1325, 3.2097], [-18.5424, -0.7656, 1.0906], [-7.1575, -4.7144, -1.1811], [-6.715, -1.7847, -1.0325], [-16.954, -9.1087, 5.3954], [-5.0435, -7.2112, 3.0716], [-15.1607, -3.7134, 1.0422], [-3.4409, -1.7862, -1.0705], [-13.4464, -9.2643, 5.3271], [-11.6841, -7.2478, 7.4288], [-11.8123, -3.6743, -3.2393], [-11.7535, -7.2794, 11.7504], [-11.7865, -3.729, 1.0794], [-11.7966, -7.2006, -1.0332], [-11.7371, -3.6929, 5.2746], [-10.1077, -1.7365, 3.1876], [-10.126, -9.1711, 1.0131], [-10.1587, -1.7248, 7.5459], [-10.0077, -9.0772, 5.409], [-10.093, -1.7939, -5.3869], [-10.0962, -9.1833, 9.6094], [-8.3781, -7.1699, 7.4245], [-8.5144, -3.6729, -3.322], [-8.4342, -7.1718, 11.7672], [-8.4354, -3.6588, 1.1148], [-8.5253, -7.2807, -1.1347], [-8.3718, -3.7277, 5.2778], [-6.8207, -1.6922, 3.2484], [-16.868, -9.1941, 9.6484], [-16.9026, -1.7584, -1.0013], [-6.7366, -9.153, 5.3038], [-16.8532, -1.7228, 3.1948], [-6.7818, -9.067, 9.6323], [-5.056, -7.1561, 7.5081], [-15.1649, -3.7871, 5.4535], [-15.1811, -7.1309, 3.227], [-4.2178, -2.7136, 2.1165], [-15.1926, -7.0893, 7.5035], [-4.987, -3.6621, 5.3466], [-3.2502, -1.1742, 3.7736], [-13.459, -9.2258, 9.5997], [-13.4746, -1.6657, -1.178], [-3.3686, -9.1966, 5.317], [-13.4796, -1.7384, 3.2333], [-3.3805, -9.1487, 9.751], [-11.7726, -7.1637, 3.1784], [-11.7106, -3.759, 9.5813], [-10.0138, -1.7782, -0.9509], [-10.154, -9.184, 13.9523], [-8.4094, -7.1872, 3.2647], [-8.4237, -3.7153, 9.6379], [-5.1667, -4.3092, 0.5102]]}}}, "along b": {"the hops in one period of r²SCAN's route, each in some orientation and sense": [3, 2], "limiting hop": {"r²SCAN": 3, "PBEsol": 3, "RPBE": 3}, "migration barrier, eV": {"r²SCAN": 1.31, "PBEsol": 1.09, "RPBE": 1.26, "spread": "0.22 eV, or 18% of their mean size"}, "form 1 isn't on this route, whose barrier from its own lowest form is, in eV": {"r²SCAN": 1.01, "PBEsol": 0.99, "RPBE": 0.96}, "activation energy, with its formation, eV": {"r²SCAN": 4.91, "PBEsol": 4.42, "RPBE": 4.58, "spread": "0.49 eV, or 11% of their mean size"}, "r²SCAN migration volume": -2.2, "rates": {"r²SCAN unstable mode, i THz": 1.4, "r²SCAN Vineyard prefactor from form 1, in the fixed cell, THz": 20.0, "modes too soft to be harmonic, which count as 1.0 THz, with a slightly unstable one negative": [0.8], "prefactor with thermal expansion, as used, THz": 12.0, "log10 of the passages over one such saddle each way, per second, over the number of defects in the lowest form": {"100 °C": {"r²SCAN": -4.6, "PBEsol": -1.7, "RPBE": -4.0, "spread": 2.9}, "300 °C": {"r²SCAN": 1.6, "PBEsol": 3.5, "RPBE": 2.0, "spread": 1.9}, "400 °C": {"r²SCAN": 3.3, "PBEsol": 4.9, "RPBE": 3.6, "spread": 1.6}}}, "log10 of the defect's own diffusion coefficient at 300 °C, in cm²/s": {"r²SCAN": -13.3, "PBEsol": -11.6, "RPBE": -12.9}, "limiting saddle, in r²SCAN": {"moving atoms": [{"element": "Zr", "off the straight line": 0.46, "neighbours": {"Zr": "1 at 2.45, 1 at 2.70", "Al": "1 at 2.60, 1 at 2.62, 1 at 2.69, 1 at 2.72, 1 at 3.13"}}], "structure": {"elements, in order": "Al48Zr49", "positions": [[-17.5241, -6.4888, 5.2675], [-15.1823, -10.0523, 11.7167], [-15.1913, -0.7814, 1.0733], [-13.2121, -4.6792, 7.569], [-13.0181, -6.3696, 5.2886], [-11.7867, -10.1568, 7.4809], [-11.7994, -0.7994, -3.1915], [-11.7123, -10.1096, 11.7529], [-11.7009, -0.7731, 1.0506], [-1.702, -10.1274, 7.4604], [-11.7651, -0.771, 5.3291], [-10.162, -4.705, 3.2368], [-10.1269, -6.205, 1.0876], [-10.0865, -4.6777, 7.4989], [-10.1012, -6.2408, 5.3671], [-10.117, -4.6999, 11.7704], [-10.175, -6.2001, 9.6108], [-8.3765, -10.1411, 7.47], [-8.4375, -0.7612, -3.219], [-8.3978, -10.1595, 11.7565], [-8.3566, -0.7887, 1.0389], [-18.536, -10.1688, 7.4849], [-8.4215, -0.786, 5.3525], [-6.7154, -4.6709, 3.2219], [-6.8002, -6.2404, 1.1329], [-6.7265, -4.6734, 7.5045], [-6.7405, -6.2188, 5.3573], [-16.8565, -4.7364, 3.2865], [-6.6735, -6.2287, 9.6417], [-5.0515, -10.102, 7.4979], [-5.0701, -0.5581, -3.2293], [-5.0543, -10.1525, 11.7535], [-5.0793, -0.824, 1.0503], [-15.152, -10.1869, 7.4972], [-15.1425, -0.8061, -3.1995], [-3.3792, -4.6636, 3.2145], [-13.3927, -6.236, 9.6721], [-13.4992, -4.6806, -1.0522], [-3.3796, -6.2176, 5.3517], [-13.3116, -4.7576, 3.1888], [-13.5002, -6.2542, 1.073], [-11.7893, -10.1705, 3.215], [-1.6931, -0.7784, 1.0483], [-10.0979, -4.6884, -1.0568], [-10.1452, -6.2306, -3.1956], [-8.4672, -10.1164, 3.202], [-18.5847, -0.7938, 1.0604], [-7.1959, -4.6664, -0.8978], [-6.669, -1.7922, -1.1652], [-16.8032, -9.2242, 5.3635], [-5.0536, -7.1497, 3.1943], [-15.1501, -3.7233, 1.1243], [-3.4076, -1.7491, -1.1019], [-13.501, -9.1996, 5.3494], [-11.7397, -7.2539, 7.5476], [-11.7866, -3.7327, -3.1906], [-11.7788, -7.1974, 11.7922], [-11.7718, -3.7091, 1.0286], [-11.7943, -7.1817, -1.051], [-11.7521, -3.6818, 5.3555], [-10.0648, -1.7571, 3.2016], [-10.1261, -9.1651, 1.0592], [-10.1207, -1.7556, 7.4665], [-10.1103, -9.1698, 5.367], [-10.125, -1.7594, -5.3367], [-10.0718, -9.1646, 9.5931], [-8.42, -7.1762, 7.5188], [-8.4376, -3.6893, -3.2341], [-8.5348, -7.2609, 11.5566], [-8.5068, -3.6837, 1.211], [-8.5031, -7.2776, -0.9295], [-8.4313, -3.734, 5.3477], [-6.7376, -1.7475, 3.2308], [-16.8791, -9.1787, 9.6184], [-16.8511, -1.7451, -1.0578], [-6.7561, -9.1324, 5.3255], [-16.9136, -1.6888, 3.1645], [-6.7198, -9.1581, 9.6287], [-5.0537, -7.1867, 7.4749], [-14.9453, -3.1651, 4.7627], [-15.1473, -7.1948, 3.2866], [-5.0622, -3.8075, 0.9905], [-15.1396, -7.3217, 7.6929], [-5.0537, -3.7229, 5.3581], [-3.3643, -1.7434, 3.1992], [-13.4536, -9.186, 9.6275], [-13.4697, -1.748, -1.0275], [-3.3511, -9.1389, 5.3082], [-13.4079, -1.6325, 3.1229], [-3.3729, -9.1874, 9.6325], [-11.7211, -7.2828, 3.1067], [-11.762, -3.6814, 9.6759], [-10.0733, -1.7661, -1.0839], [-10.0608, -9.1375, 13.9105], [-8.4502, -7.1868, 3.2401], [-8.4117, -3.7485, 9.6487], [-5.251, -5.239, -2.5586]]}}}, "along c": {"the hops in one period of r²SCAN's route, each in some orientation and sense": [1], "limiting hop": {"r²SCAN": 1, "PBEsol": 1, "RPBE": 1}, "migration barrier, eV": {"r²SCAN": 0.93, "PBEsol": 0.78, "RPBE": 0.92, "spread": "0.15 eV, or 17% of their mean size"}, "form 1 isn't on this route, whose barrier from its own lowest form is, in eV": {"r²SCAN": 0.63, "PBEsol": 0.67, "RPBE": 0.62}, "activation energy, with its formation, eV": {"r²SCAN": 4.53, "PBEsol": 4.11, "RPBE": 4.23, "spread": "0.43 eV, or 10% of their mean size"}, "r²SCAN migration volume": -2.2, "rates": {"r²SCAN unstable mode, i THz": 0.6, "r²SCAN Vineyard prefactor from form 1, in the fixed cell, THz": 6.2, "prefactor with thermal expansion, as used, THz": 3.8, "log10 of the passages over one such saddle each way, per second, over the number of defects in the lowest form": {"100 °C": {"r²SCAN": 0.0, "PBEsol": 2.0, "RPBE": 0.1, "spread": 2.0}, "300 °C": {"r²SCAN": 4.4, "PBEsol": 5.7, "RPBE": 4.5, "spread": 1.3}, "400 °C": {"r²SCAN": 5.6, "PBEsol": 6.7, "RPBE": 5.7, "spread": 1.1}}}, "log10 of the defect's own diffusion coefficient at 300 °C, in cm²/s": {"r²SCAN": -10.7, "PBEsol": -9.5, "RPBE": -10.6}, "limiting saddle, in r²SCAN": {"moving atoms": [{"element": "Zr", "off the straight line": 0.32, "neighbours": {"Zr": "1 at 2.42, 2 at 2.90, 1 at 3.01", "Al": "2 at 2.62, 3 at 3.11"}}, {"element": "Zr", "off the straight line": 0.32, "neighbours": {"Zr": "1 at 2.42, 2 at 2.90, 1 at 3.01", "Al": "2 at 2.62, 3 at 3.11"}}], "structure": {"elements, in order": "Al48Zr49", "positions": [[-16.9513, -6.2816, 5.2781], [-15.1624, -10.1096, 11.7569], [-15.1624, -0.768, 1.0687], [-13.0217, -4.7895, 7.3251], [-13.3735, -6.2816, 5.2781], [-11.8064, -10.1497, 7.4888], [-11.7446, -0.7465, -3.1923], [-11.8065, -10.1497, 11.75], [-11.7949, -0.7922, 1.0688], [-1.6524, -10.1074, 7.4801], [-11.7446, -0.7466, 5.3298], [-10.0451, -4.6908, 3.1877], [-10.0824, -6.2079, 1.0687], [-10.1716, -4.6908, 7.5004], [-10.1084, -6.2276, 5.344], [-10.1716, -4.6908, 11.7384], [-10.1343, -6.2079, 9.6194], [-8.4561, -10.1074, 7.4801], [-8.472, -0.7465, -3.2208], [-8.4562, -10.1073, 11.7586], [-8.4861, -0.733, 1.0688], [-18.5184, -10.1497, 7.4888], [-8.4721, -0.7465, 5.3583], [-7.1948, -4.7897, 3.363], [-6.6487, -6.1244, 1.0687], [-6.7222, -4.6852, 7.4899], [-6.8431, -6.2816, 5.4101], [-16.8303, -4.6851, 3.1982], [-6.7044, -6.2464, 9.6194], [-5.0543, -10.1486, 7.4908], [-5.0542, -0.8065, -3.2138], [-5.0542, -10.1485, 11.748], [-5.0542, -0.8788, 1.0688], [-15.1624, -10.1096, 7.4818], [-15.1623, -0.8064, -3.1993], [-2.9138, -4.7896, 3.363], [-13.568, -6.1244, 9.6194], [-13.4946, -4.6852, -1.0607], [-3.2654, -6.2816, 5.41], [-13.4945, -4.6852, 3.1982], [-13.5123, -6.2464, 1.0687], [-11.7606, -10.1073, 3.208], [-1.6225, -0.733, 1.0688], [-10.0451, -4.6907, -1.0503], [-10.1084, -6.2276, -3.2066], [-8.4103, -10.1497, 3.1993], [-18.53, -0.7923, 1.0687], [-7.195, -4.7896, -1.2255], [-6.8444, -1.6783, -1.1212], [-16.8455, -9.1947, 5.3305], [-5.0543, -7.1241, 3.3075], [-15.1624, -3.7091, 1.0688], [-3.2641, -1.6783, -1.1212], [-13.4794, -9.1947, 5.3305], [-11.7635, -7.278, 7.5133], [-11.7039, -3.6646, -3.072], [-11.7635, -7.278, 11.7255], [-11.7903, -3.7471, 1.0687], [-11.754, -7.1859, -1.0162], [-11.7039, -3.6646, 5.2094], [-10.1132, -1.7517, 3.2021], [-10.08, -9.1495, 1.0687], [-10.1036, -1.7517, 7.486], [-10.1084, -9.1416, 5.3441], [-10.1035, -1.7517, -5.3485], [-10.1367, -9.1495, 9.6194], [-8.4627, -7.1859, 7.5344], [-8.5127, -3.6646, -3.3412], [-8.4627, -7.1859, 11.7043], [-8.3929, -3.6169, 1.0688], [-8.4533, -7.278, -1.0375], [-8.5128, -3.6646, 5.4786], [-6.8444, -1.6782, 3.259], [-16.8424, -9.1341, 9.6194], [-16.8595, -1.7424, -1.0767], [-6.7373, -9.1948, 5.3576], [-16.8595, -1.7425, 3.2142], [-6.735, -9.206, 9.6194], [-5.0543, -7.2062, 7.4491], [-15.1624, -3.8204, 5.3979], [-15.1624, -7.2061, 3.239], [-5.0545, -3.74, 2.2765], [-15.1624, -7.124, 7.3807], [-5.0543, -3.8203, 5.2902], [-3.2641, -1.6782, 3.2589], [-13.4825, -9.134, 9.6194], [-13.4653, -1.7425, -1.0767], [-3.3713, -9.1948, 5.3576], [-13.4653, -1.7425, 3.2141], [-3.3736, -9.206, 9.6193], [-11.754, -7.1859, 3.1536], [-11.8237, -3.6169, 9.6194], [-10.1132, -1.7517, -1.0646], [-10.1084, -9.1416, 13.8947], [-8.4533, -7.278, 3.1749], [-8.4265, -3.7472, 9.6194], [-5.0543, -3.7407, -0.139]]}}}}, "for reference, copper's vacancy, calculated alike": {"migration barrier, eV": {"r²SCAN": 0.81, "PBEsol": 0.82, "RPBE": 0.69}, "activation energy, with its formation, eV": {"r²SCAN": 1.96, "PBEsol": 2.07, "RPBE": 1.68}}, "run_times": ["r²SCAN relaxation of the crystal, and its stresses in each functional, in our DFT code (4 atoms): 116 s on 16 vCPUs (AMD EPYC).", "r²SCAN relaxation in our DFT code, 5 runs (96 to 97 atoms): 16 to 106 s each on 16 vCPUs (AMD EPYC).", "r²SCAN single point, with a search for lower electronic states, in our DFT code (96 atoms): 245 s on 16 vCPUs (AMD EPYC).", "PBEsol single point, with a search for lower electronic states, in our DFT code (96 atoms): 162 s on 16 vCPUs (AMD EPYC).", "RPBE single point, with a search for lower electronic states, in our DFT code (96 atoms): 131 s on 16 vCPUs (AMD EPYC).", "r²SCAN vibrations in our DFT code, 6 runs (96 to 97 atoms): 10 to 419 s each on one H200.", "search for forms and paths on a learned potential (97 atoms): 1,680 s on 16 vCPUs (Intel Xeon).", "r²SCAN single points on proposed structures in our DFT code, 4 runs (97 atoms): 29 to 170 s each on 16 vCPUs (AMD EPYC).", "r²SCAN climbing-image elastic band in our DFT code, 6 runs (97 atoms): 25 to 38 s each on one H200.", "r²SCAN relaxation in our DFT code (97 atoms): 11 s on one H200.", "r²SCAN single point, with a search for lower electronic states, in our DFT code, 6 runs (97 atoms): 16 to 21 s each on one H200.", "PBEsol single point, with a search for lower electronic states, in our DFT code, 6 runs (97 atoms): 12 to 16 s each on one H200.", "RPBE single point, with a search for lower electronic states, in our DFT code, 6 runs (97 atoms): 12 to 22 s each on one H200."]}